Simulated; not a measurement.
{"series": "Slip in MnP-type NiSi", "what_changes": "the fault or slip", "about": "These values are gathered from the members' own records, and the series may have further members that aren't given here. A pair of members is compared in the methods that have both. The methods disagree on it if two put it in opposite orders, each by more than any stated margin, and it's otherwise too close to tell if one is within that margin. Signs are counted likewise. A percentage is null where the mean size is within the margin. Agreement between methods doesn't show that they're right.", "quantities": [{"quantity": "the highest energy on the straight path, in mJ/m²", "methods_and_checks": ["r²SCAN relaxed a member in the DFT code, with plane waves and PAW, and any other functional is a single point on that structure, scaled to its own volume but for HSE06 and TASK. The energy of slip hasn't been checked against measurements."], "members": [{"member": "slip by [0 0 1] on (0 1 0)", "r2SCAN": 1927.0, "PBEsol": 1941.0, "RPBE": 1662.0, "LDA": 2017.0}, {"member": "slip by [0 1 0] on (0 0 1)", "r2SCAN": 2021.0, "PBEsol": 1967.0, "RPBE": 1704.0, "LDA": 2038.0}, {"member": "slip by [0 1 0] on (1 0 1)", "r2SCAN": 1574.0, "PBEsol": 1611.0, "RPBE": 1362.0, "LDA": 1654.0}, {"member": "slip by [1 0 0] on (0 1 0)", "r2SCAN": 1830.0, "PBEsol": 1836.0, "RPBE": 1579.0, "LDA": 1871.0}], "agreement": {"margin": 5.0, "all methods": {"on_each_member's_sign": {"agree": 4, "disagree": 0}, "on_each_pair's_order": {"agree": 6, "disagree": 0}}, "PBEsol against r2SCAN": {"on_each_member's_sign": {"agree": 4, "disagree": 0}, "on_each_pair's_order": {"agree": 6, "disagree": 0}, "mean_difference": 0.75, "mean_absolute_difference_as_percent_of_the_mean_size": 1.5, "mean_absolute_difference_in_changes_between_members_as_percent_of_their_mean_size": 19.5}, "RPBE against r2SCAN": {"on_each_member's_sign": {"agree": 4, "disagree": 0}, "on_each_pair's_order": {"agree": 6, "disagree": 0}, "mean_difference": -261.0, "mean_absolute_difference_as_percent_of_the_mean_size": 14.2, "mean_absolute_difference_in_changes_between_members_as_percent_of_their_mean_size": 22.9}, "LDA against r2SCAN": {"on_each_member's_sign": {"agree": 4, "disagree": 0}, "on_each_pair's_order": {"agree": 6, "disagree": 0}, "mean_difference": 57.0, "mean_absolute_difference_as_percent_of_the_mean_size": 3.1, "mean_absolute_difference_in_changes_between_members_as_percent_of_their_mean_size": 17.9}}}, {"quantity": "the highest energy on the path that relaxes sideways, in mJ/m²", "methods_and_checks": ["r²SCAN relaxed a member in the DFT code, with plane waves and PAW, and any other functional is a single point on that structure, scaled to its own volume but for HSE06 and TASK. The energy of slip hasn't been checked against measurements."], "members": [{"member": "slip by [0 1 0] on (0 0 1)", "r2SCAN": 1478.0, "PBEsol": 1412.0, "RPBE": 1274.0, "LDA": 1493.0}, {"member": "slip by [0 1 0] on (1 0 1)", "r2SCAN": 1415.0, "PBEsol": 1444.0, "RPBE": 1212.0, "LDA": 1514.0}], "agreement": {"margin": 5.0, "all methods": {"on_each_member's_sign": {"agree": 2, "disagree": 0}, "on_each_pair's_order": {"agree": 0, "disagree": 1}}, "PBEsol against r2SCAN": {"on_each_member's_sign": {"agree": 2, "disagree": 0}, "on_each_pair's_order": {"agree": 0, "disagree": 1}, "mean_difference": -18.5, "mean_absolute_difference_as_percent_of_the_mean_size": 3.3, "mean_absolute_difference_in_changes_between_members_as_percent_of_their_mean_size": 150.8}, "RPBE against r2SCAN": {"on_each_member's_sign": {"agree": 2, "disagree": 0}, "on_each_pair's_order": {"agree": 1, "disagree": 0}, "mean_difference": -204.0, "mean_absolute_difference_as_percent_of_the_mean_size": 14.1, "mean_absolute_difference_in_changes_between_members_as_percent_of_their_mean_size": 1.6}, "LDA against r2SCAN": {"on_each_member's_sign": {"agree": 2, "disagree": 0}, "on_each_pair's_order": {"agree": 0, "disagree": 1}, "mean_difference": 57.0, "mean_absolute_difference_as_percent_of_the_mean_size": 3.9, "mean_absolute_difference_in_changes_between_members_as_percent_of_their_mean_size": 133.3}}}]}